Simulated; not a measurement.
{"formula": "Tl6PoO6", "space_group": "R-3", "property": "orbital make-up of the electronic states", "method": {"name": "r²SCAN, with Löwdin's projections of the states", "program": "our DFT code", "known_error": "In our tests on 61 crystals, our DFT code and VASP agreed within 0.05 eV on a centre and 1 point on a share nine times in ten, but another choice of orbitals often changes a share by 10 to 60% of itself, and typically moves a centre by 0.1 eV, or by 0.3 for an early metal's d and 0.7 for a metal's p."}, "notes": ["Our DFT code projects the states on free atoms' orbitals, made orthogonal by Löwdin's method, and our own script averages over energy, so counts and shares are approximate.", "A shell's centre is the mean energy of the middle 80% of its filled states, over all its element's atoms, and its marks are the means around their 10% and 90% points. Its count includes its share of the bonds, so a formally empty shell has one too.", "What a shell has below the lowest energy that is counted, as in the 2s bands of N, O and F, is left out, so its count can be short.", "Energies are from the valence-band top, and states are counted down to −12 eV, or −17 for Tl 6s. A shell may have gaps between its marks, so its centre is a mean and needn't be a level. Weight in a distant band can pull a mark far out, and the centre too.", "The shares of the highest filled and the lowest empty state are means over any states that are degenerate with them. Those within 0.3 eV can differ, since a flatter band nearby can outweigh that state.", "The rest of the states lies in shells that aren't named, such as most elements' outer s, or in no orbital, as between the atoms.", "These states are calculated without spin–orbit coupling, which would split Po 6p and Tl 6p.", "The remaining notes are on the crystal's structure and ground state.", "Nearly all the compounds of Po from which the hull is built are copies of like elements' compounds, so a missing competing phase is likelier than usual."], "caution": "The crystal's structure or ground state is in some doubt; see the notes after the results.", "structure": {"cell": {"a": 9.77, "c": 9.515}, "sites": [["Tl", "18f", 0.053, 0.2368, 0.6685], ["Po", "3a", 0, 0, 0], ["O", "18f", -0.0039, 0.8241, 0.8763]], "relaxed_in": "r²SCAN", "starting_structure": "a guess, made by putting other elements into another crystal's structure, with its cell estimated from like compounds, by learned potentials and a fit to DFT's volumes"}, "values": {"filled_shells": {"Tl 6s": {"electrons_per_atom": 1.7, "centre_eV": -3.5, "lower_mark_eV": -5.7, "upper_mark_eV": -0.3}, "Tl 6p": {"electrons_per_atom": 0.8, "centre_eV": -2.81, "lower_mark_eV": -5.8, "upper_mark_eV": -0.6}, "Po 6p": {"electrons_per_atom": 1.4, "centre_eV": -4.65, "lower_mark_eV": -5.2, "upper_mark_eV": -3.8}, "O 2p": {"electrons_per_atom": 4.9, "centre_eV": -2.23, "lower_mark_eV": -5.2, "upper_mark_eV": -0.6}}, "shares_within_0.3_eV_of_the_valence_band_top_percent": {"O 2p": 55, "Tl 6s": 37, "Tl 6p": 7, "the rest": 2}, "shares_within_0.3_eV_of_the_conduction_band_bottom_percent": {"O 2p": 51, "Tl 6p": 24, "Tl 6s": 3, "the rest": 21}, "shares_of_the_highest_filled_state_percent": {"O 2p": 56, "Tl 6s": 37, "Tl 6p": 5, "the rest": 1}, "shares_of_the_lowest_empty_state_percent": {"O 2p": 47, "Tl 6p": 27, "Tl 6s": 5, "the rest": 21}}, "ground_state": {"method": "r²SCAN", "program": "our DFT code", "energy_above_hull_meV_per_atom": 34, "magnetic_order": "none"}, "notes_on_the_results": {"notes": ["The remaining notes are on the crystal's structure and ground state.", "Spin–orbit coupling narrows the gap in r²SCAN little, if at all. In our tests on such compounds of Pb, Bi or Po, that gap was typically 20 to 30% narrower than HSE06's, which may itself be too wide."]}, "run_times": {"this_property": ["Our DFT code, r²SCAN single point with density of states (13 atoms, 4×4×4 k-mesh, 9×9×9 k-mesh for the density of states): 15 s on 16 vCPUs (Intel Xeon)."]}}